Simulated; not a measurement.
{"formula": "Na8TiP4", "space_group": "Fd-3m", "property": "effective masses", "method": {"name": "r²SCAN without spin–orbit coupling or phonons, as the bare bands' conductivity masses, averaged over each edge's carriers at 300 K", "program": "The DFT code and BoltzTraP2 26.3.1"}, "notes": ["The distance to the next band is the least at one k-point, among the states within 0.1 eV of the edge.", "Coordinates of k are in the reciprocal axes of the conventional cell.", "The remaining notes are on the crystal's structure and ground state.", "The gap in r²SCAN is typically 20 to 30% too narrow, by our tests."], "caution": "Some of these results are doubtful; see the notes after them.", "values": {"electron_mass_mₑ": 4.5, "electron_density_of_states_mass_mₑ": 12, "effective_density_of_conduction_states_at_300_K_per_cm3": 1e+21, "conduction_bottom_at": "near k = (0.67, 0.67, 0.03)", "distance_to_the_next_conduction_band_eV": 0.0, "hole_mass_mₑ": 1.6, "hole_density_of_states_mass_mₑ": 3.0, "effective_density_of_valence_states_at_300_K_per_cm3": 1.3e+20, "valence_top_at": "Γ", "distance_to_the_next_valence_band_eV": 0.0}, "structure": {"origin_choice": 2, "cell": {"a": 13.389}, "sites": [["Na", "16c", 0, 0, 0], ["Na", "48f", 0.4044, 0.125, 0.125], ["Ti", "8a", 0.125, 0.125, 0.125], ["P", "32e", 0.229, 0.229, 0.229]], "relaxed_in": "r²SCAN", "starting_structure": "a guess, made by putting other elements into another crystal's structure, and relaxing or resizing it with learned potentials"}, "ground_state": {"method": "r²SCAN", "program": "dft", "energy_above_hull_meV_per_atom": 0, "magnetic_order": "none"}, "notes_on_the_results": {"notes": ["Three bands meet at the valence top, to within 5 meV.", "HSE06 puts the conduction bottom at L, so the electrons' masses may differ from these."], "on_the_method": {"known_error": "We have no test on bands as narrow as its electrons', whose masses depend strongly on the functional, and whose real carriers often hop as small polarons, while in our tests the holes' masses of nine semiconductors were 13% off HSE06's."}}, "run_times": {"this_property": ["r²SCAN single point with band energies, 3 runs (26 atoms, 16 k-points): from 10 s (bands at 1 k-point) to 16 s (bands at 8 k-points) on 4 vCPUs (Intel Xeon), summing to 42 s.", "r²SCAN single point with band energies, 4 runs (26 atoms, 16 k-points): from 22 s (bands at 73 k-points) to 72 s (bands at 320 k-points) on 16 vCPUs, summing to 2.8 min.", "BoltzTraP2, band interpolation and Boltzmann transport (26 atoms, 11 bands, 162 irreducible k-points): 7 s on 4 vCPUs (Intel Xeon).", "Together these used 48 vCPU-minutes."]}}